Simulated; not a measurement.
{"property": "how strain changes a point defect's energies", "host": "zinc-blende GaAs", "formula": "GaAs", "defect": "As on a site of Ga paired with N on a site of As", "symbol": "As_Ga–N_As", "method": "Plane-wave PAW DFT, in a supercell of 256 sites with one k-point away from Γ, Gaussian smearing of 0.01 eV and no symmetry, at 0 K and without vibrations, dispersion or spin–orbit coupling. Each charge starts from its own lowest site, structure and spin, which a search of many sites, rebonded shapes and random moves had found in r²SCAN and HSE06, without strain and with an older build. HSE06 relaxed the atoms to 0.005 eV/Å without strain, and to 0.01 at each strain of the series. DD-r²SCAN and r²SCAN each moved the atoms again, without strain. Each method has its own lattice and elastic constants, and its cutoff's middle is 510 eV in HSE06, 570 eV in DD-r²SCAN and 570 eV in r²SCAN. DD-r²SCAN is a dielectric-dependent global hybrid on r²SCAN, whose 8.6% of exact exchange is the inverse of r²SCAN's optical permittivity. G₀W₀ gives only the slope of the host's gap, on r²SCAN's orbitals and lattice and among 6×6×6 k-points, and warned that its gap or screening isn't converged. Each relaxed cell was searched for lower electronic states. A strained one starts from the unstrained structure and magnetic order, so another form may come lower under strain. Dipoles come from the stress less the perfect supercell's, averaged over the defect's own symmetry.", "known_error": "Against measurements, and as a share of their mean size, HSE06 missed the volumes of 12 dopants in Si, Ge, GaAs and diamond by 20% on average, the pressure shifts of 16 levels in Si, Ge, GaAs and InP by 19%, and the traceless dipoles of 6 defects in Si and diamond by 26%, with every clear sign right. Most of those levels' shifts are largely the band's own. No other host was checked, and so no oxide or nitride.", "definitions": "Strain and stress are positive in tension. The conventional cell's a lies along x and its b in the plane of x and y, and tensors are listed as xx, yy, zz, yz, xz and xy. The elastic dipole is minus the formation energy's slope in the strain, with the atoms' chemical potentials fixed. The relaxation volume is that energy's slope in the pressure, where 1 Å³ is 6.24 meV/GPa. It's the crystal's change of volume at a fixed number of sites. An atom's listed neighbours are only its nearest, and may leave out bonds that are over about a tenth longer. Under biaxial strain the crystal is a film on the named plane with a free face, and under uniaxial stress a bar along the named direction with free sides, both by linear elasticity. Slopes are for the printed orientation under each equivalent plane or direction. The series takes at each sign the one that lowers the energy most, as if the defect could turn.", "notes": [], "host_crystal": {"space_group": "F-43m", "a_b_c_Å": {"HSE06": [5.683, 5.683, 5.683], "DD-r²SCAN": [5.658, 5.658, 5.658], "r²SCAN": [5.668, 5.668, 5.668]}, "volume_per_atom_Å3": {"HSE06": 22.95, "DD-r²SCAN": 22.64, "r²SCAN": 22.76}, "bulk_modulus_GPa": {"HSE06": 72, "DD-r²SCAN": 75, "r²SCAN": 72}, "elastic_constants_in_HSE06_GPa": {"C11": 117, "C12": 50, "C44": 60}, "band_gap_eV": {"HSE06": 1.29, "DD-r²SCAN": 1.4, "r²SCAN": 0.96}, "gap_under_pressure_meV_per_GPa": {"HSE06": 118.0, "DD-r²SCAN": 113.3, "r²SCAN": 110.7, "G₀W₀": 123.9}}, "states": [{"charge": 0, "net_spin_μB": 0, "structure_in_HSE06": {"point_group_within_0.04_Å": "3m", "in_words": "One N has 3 Ga at 1.91 Å, and lies 0.65 Å from a site of As, which in the perfect crystal has 4 neighbours at a mean 2.46 Å. One As has 3 As at 2.48 Å, and lies on a site of Ga, which in the perfect crystal has 4 neighbours at a mean 2.46 Å. The host's other largest moves are Ga by 0.43 Å, Ga by 0.43 Å and Ga by 0.43 Å.", "nearest_atoms_Å": ["N 0.88 -0.88 0.88", "As -0.88 0.88 -0.88", "Ga -0.53 -1.79 1.79", "Ga 1.79 0.53 1.79", "Ga 1.79 -1.79 -0.53", "As -2.38 2.38 0.40", "As -2.38 -0.40 -2.38", "As 0.40 2.38 -2.38"]}, "Bader_charges_and_volumes_in_HSE06": "N -1.57 e and 17.1 Å³; As +0.18 e and 25.3 Å³; the perfect host's As -0.81 e and 29.4 Å³; the perfect host's Ga +0.81 e and 16.5 Å³", "elastic_dipole_eV": {"HSE06": [-8.2, -8.2, -8.2, -6.3, 6.3, -6.3], "DD-r²SCAN": [-8.0, -8.0, -8.0, -6.4, 6.4, -6.4], "r²SCAN": [-7.7, -7.7, -7.7, -6.1, 6.1, -6.1]}, "relaxation_volume_Å3": {"HSE06": -18.2, "DD-r²SCAN": -17.1, "r²SCAN": -17.1}, "slopes_of_the_formation_energy": {"meV_per_%_of_biaxial_strain": {"(0 0 1), (0 1 0), (1 0 0)": {"HSE06": 94, "DD-r²SCAN": 92, "r²SCAN": 89}}, "meV_per_%_of_strain_under_uniaxial_stress": {"[1 1 0], [1 0 -1], [0 1 1]": {"HSE06": 111, "DD-r²SCAN": 110, "r²SCAN": 106}, "[1 -1 0], [0 1 -1], [1 0 1]": {"HSE06": -19, "DD-r²SCAN": -20, "r²SCAN": -19}}}}], "agreement_of_the_methods": "Each of the defect's volumes and slopes has 3 methods. Of the 4 that aren't close to zero, they agree on every sign, and their range is a median 6% of the largest size.", "series_in_HSE06": {"hydrostatic_pressure": {"volume_change_%": [-1.5, 0.0, 1.5], "pressure_GPa": [1.12, 0.0, -1.04], "band_gap_eV": [1.413, 1.285, 1.158], "charge_0": {"change_in_formation_energy_meV": [-126, 0, 119], "mean_distance_from_N_to_its_3_nearest_Ga_Å": [1.906, 1.911, 1.917], "mean_distance_from_As_to_its_3_nearest_As_Å": [2.472, 2.481, 2.49]}}, "biaxial_strain_on_(0 0 1)_unless_another_is_named": {"strain_%": [-2.0, -1.0, 0.0, 1.0, 2.0], "stress_GPa": [-2.67, -1.29, 0.0, 1.2, 2.32], "volume_change_per_unit_strain": 1.15, "band_gap_eV": [1.393, 1.343, 1.285, 1.115, 0.947], "charge_0": {"change_in_formation_energy_meV": [-219, -102, 0, 87, 162], "mean_distance_from_N_to_its_3_nearest_Ga_Å": [1.903, 1.907, 1.911, 1.915, 1.92], "mean_distance_from_As_to_its_3_nearest_As_Å": [2.468, 2.475, 2.481, 2.488, 2.494]}}, "uniaxial_stress_along_[1 1 0]_unless_another_is_named": {"strain_%": [-1.0, 0.0, 1.0], "stress_GPa": [-1.25, 0.0, 1.19], "volume_change_per_unit_strain": 0.56, "band_gap_eV": [1.271, 1.285, 1.201], "charge_0": {"direction": ["[1 1 0]", null, "[1 -1 0]"], "change_in_formation_energy_meV": [-113, 0, -23], "mean_distance_from_N_to_its_3_nearest_Ga_Å": [1.907, 1.911, 1.912], "mean_distance_from_As_to_its_3_nearest_As_Å": [2.475, 2.481, 2.482]}}}, "run_times": ["HSE06 relaxation and search for lower states of the perfect supercell, in the DFT code (256 atoms): 126 s on one H200.", "HSE06 relaxation and search for lower states, in the DFT code (256 atoms): 146 s on one H100.", "HSE06 relaxations and searches for lower states under strain of the perfect supercell, in the DFT code (256 atoms): 252 s on one H100.", "HSE06 relaxations and searches for lower states under strain of the perfect supercell, in the DFT code, 3 runs (256 atoms): 242 to 459 s each on one H200.", "HSE06 relaxations and searches for lower states under strain, in the DFT code (256 atoms): 1,121 s on one H100.", "DD-r²SCAN relaxation and search for lower states of the perfect supercell, in the DFT code (256 atoms): 180 s on one H100.", "DD-r²SCAN relaxation and search for lower states, in the DFT code (256 atoms): 190 s on one H100.", "r²SCAN relaxation and search for lower states of the perfect supercell, in the DFT code (256 atoms): 332 s on 32 vCPUs (AMD EPYC).", "r²SCAN relaxation and search for lower states, in the DFT code (256 atoms): 821 s on 32 vCPUs (AMD EPYC 9755)."]}